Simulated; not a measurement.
{"formula": "YBiO3", "space_group": "C2/c", "property": "lattice thermal conductivity", "of": {"temperature_K": 300}, "method": {"name": "the phonons' Boltzmann equation with three-phonon, four-phonon and isotope scattering, and wave-like tunnelling between branches, on forces from r²SCAN", "program": "The DFT code, phono3py 4.13 and FourPhonon 1.3, with our own scripts for the force constants", "known_error": "In our test of r²SCAN near 300 K on 44 crystals that are bonded in three dimensions, it lay typically 13% above single crystals' measured values and 50% above polycrystals', and one in ten was off by a factor of 2."}, "notes": ["The crystal is taken as perfectly ordered, and any mixing of its elements on one kind of site, as in a solid solution, would usually lower the conductivity, and greatly if their masses differ widely.", "The conductivity is a mean over directions, for the perfect lattice as it is at 0 K, whether or not that survives to this temperature.", "The force constants were fitted to the forces in 70 randomly displaced supercells, with Born charges found by perturbation theory with r²SCAN.", "The strongest bonds set the cubic forces' share, which says little of a loosely held atom.", "The carriers' medians are weighted by the heat that each mode carries, and that of the free path needn't be the product of the other two. These medians follow whichever modes still carry the heat, so more scattering can raise them.", "Branches are counted from the lowest at each wavevector.", "The phonons' mesh has 350 wavevectors, and a listed mode's share of the heat is that of all its equivalent wavevectors together. The modes nearest Γ also stand for the longer waves that the mesh misses, so their shares, and those of the lowest frequencies, depend on the mesh. The four-phonon rates are sampled at random, so the lifetime and share of a mode that is scattered mostly that way can be far off.", "Tunnelling between branches is in the conductivity, and is left out of the shares of the heat and of the medians.", "An element's sites are numbered in the order in which the structure lists them.", "Wavevectors q are in the reciprocal axes of the conventional cell.", "The vibrations are calculated without spin–orbit coupling, which can shift them with such heavy atoms.", "The remaining notes are on the crystal's structure and ground state.", "With spin–orbit coupling a gap in r²SCAN is usually too narrow, so it needn't be nearer the real one than the gap without."], "caution": "The crystal's structure or ground state is in some doubt; see the notes after the results.", "structure": {"cell": {"a": 10.43, "b": 6.217, "c": 10.649, "beta": 108.51}, "sites": [["Y", "4c", 0.25, 0.25, 0], ["Y", "4e", 0, 0.2505, 0.25], ["Bi", "8f", 0.1363, 0.1623, 0.6357], ["O", "8f", 0.0765, 0.1672, 0.0787], ["O", "8f", 0.1492, 0.0371, 0.8253], ["O", "8f", 0.1709, 0.4577, 0.367]], "relaxed_in": "r²SCAN", "starting_structure": "a guess, made by putting other elements into another crystal's structure, and relaxing or resizing it with learned potentials"}, "values": {"conductivity_W_per_m_K": 2.4, "conductivity_by_axis_W_per_m_K": {"a": 2.6, "b": 2.2, "c": 2.1}, "principal_conductivities_W_per_m_K": [2.1, 2.2, 2.8], "isotopically_pure_conductivity_W_per_m_K": 2.4, "conductivity_in_100_nm_grains_W_per_m_K": 1.9, "conductivity_by_axis_within_one_100_nm_grain_W_per_m_K": {"a": 2.1, "b": 1.7, "c": 1.8}, "frequency_below_which_heat_is_carried_in_100_nm_grains_cm-1": {"50%": 57, "90%": 225}, "percent_of_heat_by_the_lowest_three_branches_in_100_nm_grains": 44, "lattice_thermal_diffusivity_mm2_per_s": 1.1, "isochoric_heat_capacity_MJ_per_m3_K": 2.1, "heat_carriers": {"median_free_path_nm": 11, "median_speed_km_per_s": 1.7, "median_lifetime_ps": 8.7, "percent_of_heat_capacity_that_carries_half_the_heat": 1.8}, "frequency_below_which_heat_is_carried_cm-1": {"50%": 47, "90%": 202}, "percent_of_heat_by_frequency_cm-1": {"0 to 50": 53, "50 to 100": 25, "100 to 150": 5, "150 to 200": 7, "200 to 250": 4, "250 to 300": 3, "over 300": 4}, "percent_of_heat_by_branch": {"1": 17, "2": 24, "3": 14, "4": 5, "5": 3, "6": 3, "7 to 60": 34}, "modes_that_carry_the_most_heat": [{"branch": 2, "at": "q = (1/5, 0, −1/5)", "equivalent_wavevectors": 2, "frequency_cm-1": 19, "speed_km_per_s": 2.3, "lifetime_ps": 77, "percent_of_heat": 2.5}, {"branch": 2, "at": "q = (1/5, 1/7, 0)", "equivalent_wavevectors": 4, "frequency_cm-1": 24, "speed_km_per_s": 2.1, "lifetime_ps": 45, "percent_of_heat": 2.4}, {"branch": 1, "at": "q = (1/5, 0, 0)", "equivalent_wavevectors": 2, "frequency_cm-1": 16, "speed_km_per_s": 2.2, "lifetime_ps": 75, "percent_of_heat": 2.3}, {"branch": 3, "at": "q = (0, 1/7, 0)", "equivalent_wavevectors": 2, "frequency_cm-1": 27, "speed_km_per_s": 3.2, "lifetime_ps": 24, "percent_of_heat": 1.9}, {"branch": 1, "at": "q = (0, 1/7, 1/5)", "equivalent_wavevectors": 4, "frequency_cm-1": 23, "speed_km_per_s": 2.3, "lifetime_ps": 32, "percent_of_heat": 1.9}, {"branch": 3, "at": "q = (0, 0, 1/5)", "equivalent_wavevectors": 2, "frequency_cm-1": 31, "speed_km_per_s": 4.3, "lifetime_ps": 17, "percent_of_heat": 1.9}, {"branch": 3, "at": "q = (1/5, 0, 0)", "equivalent_wavevectors": 2, "frequency_cm-1": 29, "speed_km_per_s": 4.1, "lifetime_ps": 19, "percent_of_heat": 1.9}, {"branch": 2, "at": "q = (0, 1/7, 0)", "equivalent_wavevectors": 2, "frequency_cm-1": 19, "speed_km_per_s": 2.4, "lifetime_ps": 42, "percent_of_heat": 1.8}], "heat_capacity_weighted_anharmonic_linewidth_percent_of_frequency": 2.5, "cubic_forces_at_classical_thermal_displacements_percent_of_harmonic": 16, "four_phonon_percent_of_heat_carrying_phonons_scattering": 16, "tunnelling_percent_of_conductivity": 14}, "ground_state": {"method": "r²SCAN", "program": "dft", "energy_above_hull_meV_per_atom": 51, "magnetic_order": "none"}, "notes_on_the_results": {"notes": ["The direction of the lowest principal value lies 11° from c.", "The conductivity would be 19% higher without four-phonon scattering, and 1% lower in the relaxation-time approximation.", "Our own correction for the longest sound waves, which phono3py's mesh samples poorly, gives 11% of the conductivity.", "The grains' walls are taken to scatter every phonon. The conductivity in grains includes 0.33 W/(m K) of tunnelling, which was calculated again with the walls' scattering added to the modes' widths. The values by axis within one grain include tunnelling.", "Tunnelling isn't calculated again for the mean values without four-phonon scattering and with one isotope of each element, but is held at 0.33 W/(m K).", "By the fitted force constants, the lowest optical mode at Γ is 44 cm⁻¹, with 60% of its kinetic energy on O (43% on O2 and 15% on O3), 22% on Y (20% on Y1) and 18% on Bi; and the lowest mode of the waves that double the cell, at q = (0, 0, 1/2), is 32 cm⁻¹, with 73% of its kinetic energy on Bi, 14% on O and 13% on Y. Under 40 cm⁻¹ the fit can be off by tens of cm⁻¹, and can hide a weak instability. A mode can be low because its atoms are heavy, so these shares needn't show which atom is held most loosely.", "A separate calculation of its harmonic spectrum, by frozen waves, found no imaginary mode at its own wavevectors.", "The remaining notes are on the crystal's structure and ground state.", "Only estimates put some other structures of this formula higher, so one may still be lower. They rest on stored DFT results in the DFT code's r²SCAN+D4, shifted by a fit to the scale of the DFT code's r²SCAN. Only the shift depends on structures that a learned potential relaxed.", "Without spin–orbit coupling, a wide gap in r²SCAN of an oxide of Bi is typically within about 10% of the measured edge of absorption."]}, "run_times": {"this_property": ["Drawing of randomly displaced supercells: 2 s on 4 vCPUs (Intel Xeon).", "r²SCAN single point, 66 runs: from 9 s (100 atoms, 2 k-points) to 27 s (100 atoms, 4 k-points) on 16 vCPUs (AMD EPYC), summing to 16 min.", "r²SCAN single point, 8 runs: from 16 s (60 atoms, 2 k-points) to 23 s (60 atoms, 4 k-points) on 4 vCPUs (AMD EPYC), summing to 2.8 min.", "r²SCAN DFPT permittivity and Born charges with their ground state (20 atoms, 30 k-points, further k-points of its own for the field's response): 18 s on 16 vCPUs (AMD EPYC).", "phono3py and FourPhonon, phonon Boltzmann transport with three-phonon scattering and randomly sampled four-phonon processes, after a fit of force constants to given forces (20 atoms, 350 three-phonon q-points): 6.2 min on 16 vCPUs (AMD EPYC).", "Together these used 6.1 vCPU-hours."]}}